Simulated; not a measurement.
{"series": "One layer of GaSe-type InS on one polar layer", "what_changes": "the polar layer, and with it that layer's strain", "about": "These values are gathered from the members' own records, and the series may have further members that aren't given here. A pair of members is compared in the methods that have both. The methods disagree on it if two put it in opposite orders, each by more than any stated margin, and it's otherwise too close to tell if one is within that margin. Signs are counted likewise. A percentage is null where the mean size is within the margin. Agreement between methods doesn't show that they're right.", "quantities": [{"quantity": "the change in energy as the polar layer's dipole turns towards the semiconductor, in meV/Å²", "methods_and_checks": ["Plane-wave PAW DFT in VASP, for free-standing layers with static nuclei, each in its method's own structure. Any values in HSE06 or the RPA are instead single points on the r²SCAN+rVV10 structures. Each layer's type of structure is assumed, and it may never have been made in that form. These junctions weren't checked against measurements."], "members": [{"member": "α-In₂Se₃-type Ga₂Se₃, strained by +2.1%", "r²SCAN+rVV10": 0.65, "rev-vdW-DF2": 0.87, "optB86b-vdW": 0.74, "HSE06-D3(BJ)": 0.99}, {"member": "α-In₂Se₃-type In₂S₃, strained by −0.31%", "r²SCAN+rVV10": 0.51, "rev-vdW-DF2": 0.77, "optB86b-vdW": 0.66, "HSE06-D3(BJ)": 0.74}], "agreement": {"margin": 0.05, "all methods": {"on_each_member's_sign": {"agree": 2, "disagree": 0}, "on_each_pair's_order": {"agree": 1, "disagree": 0}}, "rev-vdW-DF2 against r²SCAN+rVV10": {"on_each_member's_sign": {"agree": 2, "disagree": 0}, "on_each_pair's_order": {"agree": 1, "disagree": 0}, "mean_difference": 0.24, "mean_absolute_difference_as_percent_of_the_mean_size": 41.4, "mean_absolute_difference_in_changes_between_members_as_percent_of_their_mean_size": 28.6}, "optB86b-vdW against r²SCAN+rVV10": {"on_each_member's_sign": {"agree": 2, "disagree": 0}, "on_each_pair's_order": {"agree": 1, "disagree": 0}, "mean_difference": 0.12, "mean_absolute_difference_as_percent_of_the_mean_size": 20.7, "mean_absolute_difference_in_changes_between_members_as_percent_of_their_mean_size": 42.9}, "HSE06-D3(BJ) against r²SCAN+rVV10": {"on_each_member's_sign": {"agree": 2, "disagree": 0}, "on_each_pair's_order": {"agree": 1, "disagree": 0}, "mean_difference": 0.285, "mean_absolute_difference_as_percent_of_the_mean_size": 49.1, "mean_absolute_difference_in_changes_between_members_as_percent_of_their_mean_size": 78.6}}}, {"quantity": "the change in the potential's step as the polar layer's dipole turns towards the semiconductor, in V", "methods_and_checks": ["Plane-wave PAW DFT in VASP, for free-standing layers with static nuclei, each in its method's own structure. Any values in HSE06 or the RPA are instead single points on the r²SCAN+rVV10 structures. Each layer's type of structure is assumed, and it may never have been made in that form. These junctions weren't checked against measurements."], "members": [{"member": "α-In₂Se₃-type Ga₂Se₃, strained by +2.1%", "r²SCAN+rVV10": 2.368, "rev-vdW-DF2": 1.993, "optB86b-vdW": 2.038, "HSE06-D3(BJ)": 2.475}, {"member": "α-In₂Se₃-type In₂S₃, strained by −0.31%", "r²SCAN+rVV10": 3.219, "rev-vdW-DF2": 2.743, "optB86b-vdW": 2.783, "HSE06-D3(BJ)": 3.359}], "agreement": {"margin": 0.01, "all methods": {"on_each_member's_sign": {"agree": 2, "disagree": 0}, "on_each_pair's_order": {"agree": 1, "disagree": 0}}, "rev-vdW-DF2 against r²SCAN+rVV10": {"on_each_member's_sign": {"agree": 2, "disagree": 0}, "on_each_pair's_order": {"agree": 1, "disagree": 0}, "mean_difference": -0.425, "mean_absolute_difference_as_percent_of_the_mean_size": 15.2, "mean_absolute_difference_in_changes_between_members_as_percent_of_their_mean_size": 11.9}, "optB86b-vdW against r²SCAN+rVV10": {"on_each_member's_sign": {"agree": 2, "disagree": 0}, "on_each_pair's_order": {"agree": 1, "disagree": 0}, "mean_difference": -0.383, "mean_absolute_difference_as_percent_of_the_mean_size": 13.7, "mean_absolute_difference_in_changes_between_members_as_percent_of_their_mean_size": 12.5}, "HSE06-D3(BJ) against r²SCAN+rVV10": {"on_each_member's_sign": {"agree": 2, "disagree": 0}, "on_each_pair's_order": {"agree": 1, "disagree": 0}, "mean_difference": 0.124, "mean_absolute_difference_as_percent_of_the_mean_size": 4.4, "mean_absolute_difference_in_changes_between_members_as_percent_of_their_mean_size": 3.9}}}, {"quantity": "the rise of the mean electrostatic potential at the semiconductor's atoms against the polar layer's as the polar layer's dipole turns towards the semiconductor, in V", "methods_and_checks": ["Plane-wave PAW DFT in VASP, for free-standing layers with static nuclei, each in its method's own structure. Any values in HSE06 or the RPA are instead single points on the r²SCAN+rVV10 structures. Each layer's type of structure is assumed, and it may never have been made in that form. These junctions weren't checked against measurements."], "members": [{"member": "α-In₂Se₃-type Ga₂Se₃, strained by +2.1%", "r²SCAN+rVV10": 1.154, "rev-vdW-DF2": 0.951, "rev-vdW-DF2 with spin–orbit coupling": 0.946, "optB86b-vdW": 0.977, "HSE06": 1.217}, {"member": "α-In₂Se₃-type In₂S₃, strained by −0.31%", "r²SCAN+rVV10": 1.583, "rev-vdW-DF2": 1.324, "rev-vdW-DF2 with spin–orbit coupling": 1.323, "optB86b-vdW": 1.348, "HSE06": 1.663}], "agreement": {"margin": 0.01, "all methods": {"on_each_member's_sign": {"agree": 2, "disagree": 0}, "on_each_pair's_order": {"agree": 1, "disagree": 0}}, "rev-vdW-DF2 against r²SCAN+rVV10": {"on_each_member's_sign": {"agree": 2, "disagree": 0}, "on_each_pair's_order": {"agree": 1, "disagree": 0}, "mean_difference": -0.231, "mean_absolute_difference_as_percent_of_the_mean_size": 16.9, "mean_absolute_difference_in_changes_between_members_as_percent_of_their_mean_size": 13.1}, "rev-vdW-DF2 with spin–orbit coupling against r²SCAN+rVV10": {"on_each_member's_sign": {"agree": 2, "disagree": 0}, "on_each_pair's_order": {"agree": 1, "disagree": 0}, "mean_difference": -0.234, "mean_absolute_difference_as_percent_of_the_mean_size": 17.1, "mean_absolute_difference_in_changes_between_members_as_percent_of_their_mean_size": 12.1}, "optB86b-vdW against r²SCAN+rVV10": {"on_each_member's_sign": {"agree": 2, "disagree": 0}, "on_each_pair's_order": {"agree": 1, "disagree": 0}, "mean_difference": -0.206, "mean_absolute_difference_as_percent_of_the_mean_size": 15.1, "mean_absolute_difference_in_changes_between_members_as_percent_of_their_mean_size": 13.5}, "HSE06 against r²SCAN+rVV10": {"on_each_member's_sign": {"agree": 2, "disagree": 0}, "on_each_pair's_order": {"agree": 1, "disagree": 0}, "mean_difference": 0.0715, "mean_absolute_difference_as_percent_of_the_mean_size": 5.2, "mean_absolute_difference_in_changes_between_members_as_percent_of_their_mean_size": 4.0}}}, {"quantity": "the gap with the dipole towards the semiconductor, in eV", "methods_and_checks": ["Plane-wave PAW DFT in VASP, for free-standing layers with static nuclei, each in its method's own structure. Any values in HSE06 or the RPA are instead single points on the r²SCAN+rVV10 structures. Each layer's type of structure is assumed, and it may never have been made in that form. These junctions weren't checked against measurements."], "members": [{"member": "α-In₂Se₃-type Ga₂Se₃, strained by +2.1%", "r²SCAN+rVV10": 0.906, "rev-vdW-DF2": 0.404, "optB86b-vdW": 0.442, "HSE06": 1.265}, {"member": "α-In₂Se₃-type In₂S₃, strained by −0.31%", "r²SCAN+rVV10": 1.285, "rev-vdW-DF2": 0.789, "rev-vdW-DF2 with spin–orbit coupling": 0.789, "optB86b-vdW": 0.834, "HSE06": 1.728}]}, {"quantity": "the gap with the dipole away from the semiconductor, in eV", "methods_and_checks": ["Plane-wave PAW DFT in VASP, for free-standing layers with static nuclei, each in its method's own structure. Any values in HSE06 or the RPA are instead single points on the r²SCAN+rVV10 structures. Each layer's type of structure is assumed, and it may never have been made in that form. These junctions weren't checked against measurements."], "members": [{"member": "α-In₂Se₃-type Ga₂Se₃, strained by +2.1%", "r²SCAN+rVV10": 1.263, "rev-vdW-DF2": 0.815, "rev-vdW-DF2 with spin–orbit coupling": 0.781, "optB86b-vdW": 0.877, "HSE06": 1.669}, {"member": "α-In₂Se₃-type In₂S₃, strained by −0.31%", "r²SCAN+rVV10": 0.891, "rev-vdW-DF2": 0.564, "rev-vdW-DF2 with spin–orbit coupling": 0.56, "optB86b-vdW": 0.612, "HSE06": 1.271}], "agreement": {"margin": 0.02, "all methods": {"on_each_member's_sign": {"agree": 2, "disagree": 0}, "on_each_pair's_order": {"agree": 1, "disagree": 0}}, "rev-vdW-DF2 against r²SCAN+rVV10": {"on_each_member's_sign": {"agree": 2, "disagree": 0}, "on_each_pair's_order": {"agree": 1, "disagree": 0}, "mean_difference": -0.388, "mean_absolute_difference_as_percent_of_the_mean_size": 36.0, "mean_absolute_difference_in_changes_between_members_as_percent_of_their_mean_size": 32.5}, "rev-vdW-DF2 with spin–orbit coupling against r²SCAN+rVV10": {"on_each_member's_sign": {"agree": 2, "disagree": 0}, "on_each_pair's_order": {"agree": 1, "disagree": 0}, "mean_difference": -0.406, "mean_absolute_difference_as_percent_of_the_mean_size": 37.7, "mean_absolute_difference_in_changes_between_members_as_percent_of_their_mean_size": 40.6}, "optB86b-vdW against r²SCAN+rVV10": {"on_each_member's_sign": {"agree": 2, "disagree": 0}, "on_each_pair's_order": {"agree": 1, "disagree": 0}, "mean_difference": -0.332, "mean_absolute_difference_as_percent_of_the_mean_size": 30.9, "mean_absolute_difference_in_changes_between_members_as_percent_of_their_mean_size": 28.8}, "HSE06 against r²SCAN+rVV10": {"on_each_member's_sign": {"agree": 2, "disagree": 0}, "on_each_pair's_order": {"agree": 1, "disagree": 0}, "mean_difference": 0.393, "mean_absolute_difference_as_percent_of_the_mean_size": 36.5, "mean_absolute_difference_in_changes_between_members_as_percent_of_their_mean_size": 7.0}}}]}